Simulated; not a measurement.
{"formula": "LaNiIrGa2", "space_group": "P4/nmm", "property": "Bader charges", "method": {"name": "r²SCAN, with Bader's analysis of the density", "program": "our DFT code", "known_error": "In our tests on over 100 crystals, our DFT code's and VASP's mean charges of an element differed by 0.01 e in the median, and by about 0.3 e at most, in perchlorates, where our DFT code's match a calculation with all the electrons."}, "notes": ["Sites are numbered by element in the order of the structure's list, and are given only where an element's atoms differ by 0.05 e or more.", "A Bader charge is not an oxidation state: in a salt it's usually smaller, and in an alloy it also counts how the atoms share the space.", "Our own script averages the atoms' charges, and gives any maximum of the density on a bond between two like atoms of a non-metal or metalloid to those atoms.", "Electrons between the atoms, as in an electride, count as an atom's unless the density has a maximum there.", "The values leave out spin–orbit coupling."], "values": {"mean_charges_e": {"La": 1.58, "Ni": -0.71, "Ir": -1.04, "Ga": 0.08}, "charges_of_unlike_sites_e": {"Ga1": -0.09, "Ga2": 0.25}, "mean_basin_volumes_Å3": {"La": 20.7, "Ni": 17.1, "Ir": 21.2, "Ga": 15.5}}, "structure": {"origin_choice": 2, "cell": {"a": 4.287, "c": 9.801}, "sites": [["La", "2c", 0.25, 0.25, 0.2444], ["Ni", "2c", 0.25, 0.25, 0.6198], ["Ir", "2a", 0.75, 0.25, 0], ["Ga", "2b", 0.75, 0.25, 0.5], ["Ga", "2c", 0.25, 0.25, 0.8668]], "relaxed_in": "r²SCAN", "starting_structure": "a guess, made by putting other elements into another crystal's structure, and relaxing or resizing it with learned potentials"}, "ground_state": {"method": "r²SCAN", "program": "our DFT code", "energy_above_hull_meV_per_atom": 2, "magnetic_order": "none"}, "run_times": {"this_property": ["Our DFT code, r²SCAN single point with Bader charges (10 atoms, 486 k-points): 41 s on 4 vCPUs (AMD EPYC)."]}}